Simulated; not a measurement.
{"property": "binding of a point defect to a dislocation", "host": "Mo", "host_structure": "bcc", "dislocation": "1/2⟨111⟩ 71° mixed dislocation", "burgers_vector": "1/2⟨111⟩, 2.71 Å long", "line": "⟨111⟩", "glide_plane": "{110}", "defect": "Ru in place of Mo", "series": ["Substitutes for Mo, and its vacancy, at the 1/2⟨111⟩ 71° mixed dislocation in Mo, by defect", "Ru in place of Mo at the dislocations of Mo, by dislocation", "Substitutional Ru at the 1/2⟨111⟩ 71° mixed dislocation in bcc elements, by host"], "definition": "The defect's energy in the perfect crystal less that at its best place found at the core, each over the same cell without it, so that a positive value means attraction. The defect is defined by the atoms added and removed, and may take any shape.", "cell": "A periodic cell of 609 atoms, 8.1 Å long along the line, has two straight dislocations of opposite sign. Each lies 22 Å from the nearest other, and the cell was strained to cancel its mean normal stresses across the line, which leaves shear stresses of up to 0.6 GPa. One dislocation takes the defect.", "method": "Plane-wave PAW DFT in our DFT code, at 0 K, with no vibrations or spin–orbit coupling. Every run has a cutoff of 330 eV (the middle of its fade, and below the program's default for many elements) and Gaussian smearing of 0.25 eV. PBEsol relaxed the structures, at its own lattice. The values in r²SCAN and RPBE are single points on those, scaled to each one's own volume. Each supercell's energy follows our DFT code's search for lower electronic states, magnetic ones included. The reference is a perfect supercell of 216 atoms with the same length along the line. Forces are under 0.02 eV/Å, with the atoms over 11 Å across the line from the defect held, on a 1×1×2 k-mesh that is shifted by a quarter step. Half-shifted meshes of 2×2×8 and 3×3×8 in the two cells, run from the same moments with no new search, change PBEsol's binding by -0.07 eV, which is added to each method's value. They also decide between places within 0.08 eV.", "search": "At the core the learned potential PET-MAD made 33 relaxations, from unlike sites and from random leaps. DFT relaxed 6 structures: the lowest of those and some sites picked for their strain or bonding. The perfect crystal was searched likewise, with 1 in DFT.", "known_errors": "This kind of calculation narrowly missed its check against measurements. r²SCAN gave 9 of 13 bindings within a factor of 1.5 (median error 18%), while H in Al, N in Fe, O in Ta and Ag in Al were 36 to 70% too weak. Differences between like cases had 13 of 16 signs right, but a median error of 53%, where 50% was allowed. That covers only the hosts Al, Fe, Ni, Cu, Ag, Ta and W. In a test with embedded-atom potentials, this cell bound a vacancy 9% more strongly in W and 9% more strongly in Fe than a cell over twice as wide. In 5 DFT repeats, a line at least half as long again changed the binding by 0.015 eV (3%) on average. In 11 random cases, a search twice as wide and from another seed changed none by over 0.03 eV (3%). On nine bindings in Al, Cu, Mo and W, eight of them in smaller cells, r²SCAN in VASP differed by 0.012 eV (2%) on average, and by at most 0.035 eV (9%). On 27 in Al, Nb and Ta it differed by 0.029 eV (4%) on average, and most for Fe, whose moments differed too: by 0.12 eV (14%) in Ta, and by 0.23 eV in Nb, where our DFT code found no binding. In 58 tests of r²SCAN, PBEsol and RPBE on small cells, these settings gave forces within 0.5% of those at 600 eV with the default cores.", "binding_energy_eV": {"PBEsol": 0.76, "r²SCAN": 0.77, "RPBE": 0.71}, "agreement": "All find attraction. They span 0.06 eV, or 8% of their mean size.", "by_place": {"about": "PBEsol's binding at each unlike place that it relaxed, on the relaxations' mesh, plus the finer meshes' change of the best place's binding. So the other rows can be 0.1 eV off.", "columns": ["x from the core's middle (Å)", "y", "the clean site's volume (% over the crystal's)", "nearest atoms", "binding (eV)"], "rows": [[-1.2, -0.6, -3.4, "12 Mo at 2.44–3.04 Å", 0.76], [1.2, -0.6, -3.1, "11 Mo at 2.44–3.01 Å", 0.74], [-3.5, -0.4, -1.3, "12 Mo at 2.49–3.10 Å", 0.39], [-1.3, 2.0, 12.4, "10 Mo at 2.57–3.15 Å", 0.31], [0.0, -2.8, -4.9, "14 Mo at 2.60–3.08 Å", 0.2], [-18.5, 0.2, 0.0, "14 Mo at 2.72–3.10 Å", -0.02, "between the dislocations"]]}, "structures_in_PBEsol": {"about": "Of the main states. Atoms are given in Å from the guest, with z along the line, and at the core y normal to {110}. The crystal's nearest neighbours are 2.71 Å apart. A Löwdin charge depends on its basis, and suits only a comparison of the two places.", "clean_core": {"atoms_unlike_the_crystal's_by_common_neighbour_analysis_in_2.71_ang_of_line": {"other": 4}}, "at_the_core": {"ang_from_the_core's_middle": 1.3, "side": "the extra half-plane's (compressed)", "clean_site's_Voronoi_volume_percent_over_the_crystal's": -3.4, "nearest_atoms": "12 Mo at 2.44–3.04 Å", "ang_off_its_site": 0.08, "host_atoms_that_moved_over_0.3_bonds": 0, "Lowdin_charge_e": 0.12, "moment_added_to_the_cell_muB": 0.0, "atoms": ["Ru 0.00 0.00 0.00", "Mo 2.29 0.13 0.85", "Mo -2.32 0.25 -0.84", "Mo -1.25 -2.12 0.95", "Mo 1.19 -2.19 -0.94", "Mo 0.03 0.07 2.71", "Mo 0.02 0.05 -2.71", "Mo -0.25 2.45 1.24", "Mo -0.30 2.40 -1.46", "Mo 2.29 0.09 -1.83", "Mo -2.29 0.23 1.86", "Mo -1.24 -2.11 -1.76", "Mo 1.19 -2.17 1.77", "Mo 2.83 2.48 -0.30", "Mo -3.10 2.55 0.21"]}, "in_the_perfect_crystal": {"nearest_atoms": "14 Mo at 2.72–3.10 Å", "ang_off_its_site": 0.0, "host_atoms_that_moved_over_0.3_bonds": 0, "Lowdin_charge_e": 0.14, "moment_added_to_the_cell_muB": 0.0, "atoms": ["Ru 0.00 0.00 0.00", "Mo 0.00 0.00 -2.72", "Mo 0.00 0.00 2.72", "Mo -2.57 0.00 -0.91", "Mo -1.29 -2.22 0.91", "Mo 2.57 0.00 0.91", "Mo 1.29 -2.23 -0.91", "Mo 1.29 2.23 -0.91", "Mo -1.29 2.23 0.91", "Mo -1.26 -2.19 -1.79", "Mo 1.26 -2.19 1.79", "Mo 1.26 2.19 1.79", "Mo -1.26 2.19 -1.79", "Mo 2.53 0.00 -1.79", "Mo -2.53 0.00 1.79"]}}, "run_times": ["PBEsol relaxation of the host alone in the dipole's cell, with a search for lower electronic states, in our DFT code (609 atoms): 175 s on one H200.", "a search of a defect's sites and shapes, with the learned potential PET-MAD, 2 runs (216 to 609 atoms): 53 to 167 s each on 16 vCPUs (AMD EPYC).", "PBEsol relaxation of the defect in the dipole's cell, with a search for lower electronic states, in our DFT code, 5 runs (609 atoms): 159 to 180 s each on one H200.", "PBEsol relaxation of the defect in the dipole's cell, with a search for lower electronic states, in our DFT code (609 atoms): 173 s on one H100.", "PBEsol single point of the host alone in the dipole's cell, on a finer mesh, in our DFT code (609 atoms): 94 s on one H100.", "PBEsol single point of the defect in the dipole's cell, on a finer mesh, in our DFT code, 2 runs (609 atoms): 78 to 82 s each on one H200.", "r²SCAN single point of the defect in the dipole's cell, with a search for lower electronic states, in our DFT code (609 atoms): 266 s on one H200.", "r²SCAN single point of the host alone in the dipole's cell, with a search for lower electronic states, in our DFT code (609 atoms): 256 s on one H100.", "RPBE single point of the defect in the dipole's cell, with a search for lower electronic states, in our DFT code (609 atoms): 145 s on one H200.", "RPBE single point of the host alone in the dipole's cell, with a search for lower electronic states, in our DFT code (609 atoms): 140 s on one H200.", "PBEsol relaxation of the host alone in the perfect supercell, with a search for lower electronic states, in our DFT code (216 atoms): 694 s on 16 vCPUs (AMD EPYC).", "PBEsol relaxation of the defect in the perfect supercell, with a search for lower electronic states, in our DFT code (216 atoms): 767 s on 16 vCPUs (AMD EPYC).", "PBEsol single point of the host alone in the perfect supercell, on a finer mesh, in our DFT code (216 atoms): 24 s on one H100.", "PBEsol single point of the defect in the perfect supercell, on a finer mesh, in our DFT code (216 atoms): 26 s on one H200.", "r²SCAN single point of the defect in the perfect supercell, with a search for lower electronic states, in our DFT code (216 atoms): 1,323 s on 16 vCPUs (AMD EPYC).", "r²SCAN single point of the host alone in the perfect supercell, with a search for lower electronic states, in our DFT code (216 atoms): 1,395 s on 16 vCPUs (AMD EPYC).", "RPBE single point of the defect in the perfect supercell, with a search for lower electronic states, in our DFT code (216 atoms): 778 s on 16 vCPUs (AMD EPYC).", "RPBE single point of the host alone in the perfect supercell, with a search for lower electronic states, in our DFT code (216 atoms): 748 s on 16 vCPUs (AMD EPYC)."]}